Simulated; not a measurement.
{"property": "segregation of a dopant, solute or vacancy to a planar fault", "host": "Ru", "host_structure": "hcp", "fault": "I2 stacking fault on (0 0 0 1)", "guest": "interstitial B", "series": ["Interstitials at the I2 stacking fault on (0 0 0 1) in hcp Ru"], "definition": "A segregation energy is that of the cell with the guest at a site, less that with it at the reference, 12.8 Å from the fault's middle. A negative one means that the fault binds the guest.", "method": "r²SCAN, with plane waves and PAW, in a fixed periodic cell of 144 sites, in which the faults lie 26 Å apart and the guest 9.4 Å from its images. The learned potential PET-MAD, which knows no charge, relaxed 13 starts, in the empty spheres near the fault and far from it. r²SCAN relaxed every atom from 4 starts, among them the potential's lowest forms, keeping each start's symmetry. The plane waves faded out smoothly about a cutoff of 450 eV, with Gaussian smearing of 0.2 eV, and energies are taken to zero width. It was relaxed on 4×4×1 k-points, and its energy is on 7×7×2. The DFT code's search for lower electronic states ran on each final structure, on the coarser mesh, and included magnetic ones. PBEsol and RPBE repeated the main sites as single points on r²SCAN's structures, at 360 and 360 eV. The structures were scaled by 0.996 for PBEsol and 1.011 for RPBE, which brings the pure host to that functional's own volume. There is no spin–orbit coupling, and no vibration or temperature. Neighbours are listed out to 3.22 Å, or to 1.22 times the nearest one's distance if that is more.", "known_errors": "These segregation energies haven't been checked against measurements. Wider or longer cells, or denser k-meshes, moved the energies of ten substitutional solutes in nonmagnetic elemental metals by 0.005 eV (5%) on average, and at most by 0.02. Larger cells weren't tried in compounds. A search with three times the starts and no symmetry changed one of 13 cases drawn at random, none of them an interstitial, by over 0.01 eV. That was Ni in TiN, by 0.06, which can leave its site in several directions. A metal's expansion is an estimate, corrected by the finer mesh's stress and a guessed stiffness, and can differ by 0.05 Å from its relaxed structure's.", "segregation_energy_on_the_lowest_site_found_in_the_fault's_own_layers_eV": {"r2SCAN": -1.614, "PBEsol": -1.56, "RPBE": -1.456}, "agreement": "The methods agree on the sign. They span 0.158, or 10% of their mean size.", "sites": [{"height_ang": 0.0, "segregation_energy_eV": {"r2SCAN": -1.614, "PBEsol": -1.56, "RPBE": -1.456}, "r2SCAN": {"neighbours_ang": "2 Ru at 2.054, 4 Ru at 2.062", "bader_charge_e": -0.14, "segregation_on_the_coarser_mesh_eV": -1.61}}, {"height_ang": 2.02, "segregation_energy_eV": {"r2SCAN": -0.871}, "r2SCAN": {"neighbours_ang": "3 Ru at 2.008, 2 Ru at 2.077, 1 Ru at 2.082, 1 Ru at 3.175", "bader_charge_e": -0.11, "segregation_on_the_coarser_mesh_eV": -0.865}}, {"height_ang": -4.32, "segregation_energy_eV": {"r2SCAN": 0.05}, "r2SCAN": {"neighbours_ang": "6 Ru at 2.015", "bader_charge_e": -0.12, "segregation_on_the_coarser_mesh_eV": 0.06}}, {"height_ang": -12.83, "role": "the reference", "stands_at_eV": 0.0, "r2SCAN": {"neighbours_ang": "6 Ru at 2.018", "bader_charge_e": -0.12}}], "relaxation_volume_at_the_reference_from_the_cell's_pressure_r2SCAN_ang3": 8.7, "clean_fault_r2SCAN": {"energy_mJ_per_m2": 661, "expansion_along_the_normal_ang": 0.08, "volume_for_each_site_ang3": 13.54}, "perfect_crystal_r2SCAN": {"space_group": "P6_3/mmc (194)", "unstrained_cell_to_which_the_indices_refer": {"a_ang": 2.704, "b_ang": 2.704, "c_ang": 4.263, "alpha": 90.0, "beta": 90.0, "gamma": 120.0}, "bulk_modulus_at_fixed_shape_and_sites_GPa": 338}, "structures_r2SCAN": {"about": "The atoms are those nearest the guest, in Å from it, with z along the fault's normal.", "cell_ang": [[8.113, -4.684, 0.0], [0.0, 9.368, 0.0], [-1.352, -0.781, 25.654]], "at_a_height_of_0.0_ang": ["B 0.000 0.000 0.000", "Ru 1.454 0.840 -1.183", "Ru -1.454 -0.840 1.183", "Ru -0.007 -1.689 -1.182", "Ru 1.466 -0.838 1.182", "Ru -1.466 0.838 -1.182", "Ru 0.007 1.689 1.182", "Ru 0.001 0.001 -3.278", "Ru -0.001 -0.001 3.278", "Ru 0.008 -3.142 1.129", "Ru 2.717 -1.578 -1.129", "Ru -2.717 1.578 1.129", "Ru -0.008 3.142 -1.129", "Ru 2.734 1.578 1.129", "Ru -2.734 -1.578 -1.129", "Ru 1.366 -2.344 -3.263", "Ru 1.347 -2.355 3.263", "Ru -1.347 2.355 -3.263", "Ru -1.366 2.344 3.263", "Ru 1.363 2.344 3.265", "Ru 2.711 0.009 3.265", "Ru -1.363 -2.344 -3.265", "Ru -2.711 -0.009 -3.265", "Ru 1.351 2.356 -3.265", "Ru 2.716 -0.008 -3.265", "Ru -1.351 -2.356 3.265", "Ru -2.716 0.008 3.265", "Ru 2.701 3.109 -1.114", "Ru -4.043 -0.784 1.114", "Ru 4.043 0.784 -1.114"], "at_the_reference": ["B 0.000 0.000 0.000", "Ru -1.446 0.836 1.131", "Ru -0.001 1.671 -1.131", "Ru 0.001 -1.671 1.131", "Ru 1.446 -0.836 -1.131", "Ru -1.450 -0.837 -1.128", "Ru 1.450 0.837 1.128", "Ru -2.723 -1.572 1.082", "Ru 2.723 1.572 -1.082", "Ru 2.728 -1.572 1.083", "Ru -0.003 -3.149 -1.083", "Ru 0.003 3.149 1.083", "Ru -2.728 1.572 -1.083", "Ru -1.361 -0.786 3.220", "Ru 1.361 0.786 -3.220", "Ru 0.001 1.574 3.218", "Ru 1.364 -0.786 3.218", "Ru -0.001 -1.574 -3.218", "Ru -1.364 0.786 -3.218", "Ru 4.054 -0.790 -1.069", "Ru -2.708 3.120 1.069", "Ru -1.348 3.905 -1.069", "Ru -1.343 -3.906 1.069", "Ru 1.343 3.906 -1.069", "Ru 1.348 -3.905 1.069", "Ru 2.708 -3.120 -1.069", "Ru -4.054 0.790 1.069", "Ru 0.001 -3.145 3.241", "Ru 2.723 -1.574 -3.241", "Ru -2.723 1.574 3.241"]}, "run_times": ["r²SCAN relaxation of the perfect crystal, in the DFT code (2 atoms): 19 s on 8 vCPUs (AMD EPYC).", "r²SCAN relaxation of a fault, with single points of it and of the perfect crystal, in the DFT code (12 atoms): 246 s on 16 vCPUs (AMD EPYC).", "a search of a guest's sites and forms on the learned potential PET-MAD (144 atoms): 107 s on 16 vCPUs (Intel Xeon).", "r²SCAN runs of the wide cell without a guest, in the DFT code, 2 runs (144 atoms): 152 to 395 s each on 16 vCPUs (AMD EPYC).", "r²SCAN relaxation and single point of a guest at one site, in the DFT code, 4 runs (145 atoms): 1,529 to 2,286 s each on 16 vCPUs (AMD EPYC).", "PBEsol search for the perfect crystal's volume, in the DFT code (2 atoms): 7 s on 8 vCPUs (AMD EPYC).", "PBEsol single points on r²SCAN's structures, in the DFT code, 2 runs (145 atoms): 573 to 597 s each on 16 vCPUs (AMD EPYC).", "RPBE search for the perfect crystal's volume, in the DFT code (2 atoms): 9 s on 8 vCPUs (AMD EPYC).", "RPBE single points on r²SCAN's structures, in the DFT code, 2 runs (145 atoms): 604 to 616 s each on 16 vCPUs (AMD EPYC)."]}